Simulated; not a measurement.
{"formula": "Sr2Ni4Ga3", "space_group": "Cmce", "property": "orbital make-up of the electronic states", "method": {"name": "r²SCAN, with Löwdin's projections of the states", "program": "our DFT code", "known_error": "In our tests on 61 crystals, our DFT code and VASP agreed within 0.05 eV on a centre and 1 point on a share nine times in ten, but another choice of orbitals often changes a share by 10 to 60% of itself, and typically moves a centre by 0.1 eV, or by 0.3 for an early metal's d and 0.7 for a metal's p."}, "notes": ["Our DFT code projects the states on free atoms' orbitals, made orthogonal by Löwdin's method, and our own script averages over energy, so counts and shares are approximate.", "A shell's centre is the mean energy of the middle 80% of its filled states, over all its element's atoms, and its marks are the means around their 10% and 90% points. Its count includes its share of the bonds, so a formally empty shell has one too.", "Energies are from the Fermi level, and states are counted down to −12 eV, or −17 for Ga 4s and Ga 4p. A shell may have gaps between its marks, so its centre is a mean and needn't be a level. Weight in a distant band can pull a mark far out, and the centre too.", "Densities of states are of both spins, and are converged to about 5%, except beside narrow peaks and in dips. Those at the Fermi level are averaged over about 0.1 eV, so beside a steep edge they take in its tail.", "The rest of the states lies in shells that aren't named, such as most elements' outer s, or in no orbital, as between the atoms. Most metals' empty p shells aren't projected on, so their neighbours' counts and shares take in part of that weight.", "The empty d shell of Sr is projected on for the shares, and not for the counts.", "The d shell of Sr is wide enough to take in part of the neighbours' states, so its weight at the Fermi level can be too high."], "values": {"filled_shells": {"Ni 3d": {"electrons_per_atom": 9.0, "centre_eV": -1.71, "lower_mark_eV": -2.7, "upper_mark_eV": -0.9}, "Ga 4s": {"electrons_per_atom": 1.4, "centre_eV": -6.6, "lower_mark_eV": -8.6, "upper_mark_eV": -2.7}, "Ga 4p": {"electrons_per_atom": 2.6, "centre_eV": -2.76, "lower_mark_eV": -5.8, "upper_mark_eV": -0.6}}, "states_at_the_fermi_level_per_eV_per_atom": 0.52, "mean_states_per_eV_per_atom_in_ranges_from_the_fermi_level": {"−1.5 to 0 eV": 1.35, "−0.3 to 0 eV": 0.53, "0 to 0.3 eV": 0.55, "0 to 1.5 eV": 0.46}, "shares_at_the_fermi_level_percent": {"Ni 3d": 44, "Ga 4p": 27, "Sr 4d": 15, "Ga 4s": 4, "the rest": 10}, "states_at_the_fermi_level_per_eV_per_atom_of_its_element": {"Sr 4d": 0.35, "Ni 3d": 0.52, "Ga 4s": 0.054, "Ga 4p": 0.41}}, "structure": {"cell": {"a": 5.566, "b": 15.372, "c": 7.104}, "sites": [["Sr", "8f", 0, 0.1044, 0.4118], ["Ni", "8e", 0.25, 0.4263, 0.25], ["Ni", "8f", 0, 0.1763, -0.0016], ["Ga", "4a", 0, 0, 0], ["Ga", "8e", 0.25, 0.2681, 0.25]], "relaxed_in": "r²SCAN", "starting_structure": "a guess, made by putting other elements into a known structure and scaling its cell"}, "ground_state": {"method": "r²SCAN", "program": "our DFT code", "energy_above_hull_meV_per_atom": 156, "magnetic_order": "none"}, "notes_on_the_results": {"notes": ["Within 1.5 eV of the Fermi level the density of states, per eV and atom and averaged over about 0.1 eV, is highest (3.75) at −1.35 eV. It stays above half of that from −2.33 to −1.12 eV, which reaches beyond those 1.5 eV. Within 1.5 eV of the Fermi level it is lowest (0.36) at +1.00 eV."]}, "run_times": {"this_property": ["Our DFT code, r²SCAN single point with density of states, 2 runs (18 atoms, 245 k-points, 1,690-point k-mesh for the density of states): 2.6 to 2.9 min each on 16 vCPUs (Intel Xeon).", "Of these, the runs added for the analysis of the shells (methods run: r²SCAN) used 46 vCPU-minutes.", "Of these, the runs added for the analysis of the Fermi level (methods run: r²SCAN) used 41 vCPU-minutes.", "A calculation may also rest on runs that weren't added for it."]}}